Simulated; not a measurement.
{"film": "amorphous In–Ga–Zn oxide (In:Ga:Zn = 2:1:2)", "defect": "an oxygen vacancy", "series": "Oxygen vacancies in amorphous In–Ga–Zn oxide (In:Ga:Zn = 2:1:2), from site to site", "method": "Plane-wave PAW DFT in our DFT code, at the one k-point (¼, ¼, ¼) and at the film's own fixed lattice. r²SCAN found the structures, with the middle of a smooth cutoff at 330 eV in the searches and then at 540 eV. HSE06, DD-PBE0 and HISS are single points at those structures, at 510 eV. DD-PBE0 has 1/ε∞ = 0.265 of exact exchange, by the film's calculated ε∞, and HISS is a double range-separated hybrid. An even number of electrons was relaxed without spin, and then tested for a lower magnetic state in r²SCAN, but in the hybrids only at saddles with a narrow gap. \"HSE06, relaxed\" is no single point, but has each structure converged again in HSE06. At each charge DFT relaxed starting structures about the site, and for a full shell that stayed there a learned potential proposed more. The lowest form at the site was taken, which needn't be the lowest in the cell. Where hops were searched, it then settled, step by step, into any lower minimum that it reaches with its electrons kept, either over less than 0.2 eV or, if that minimum is no hop away, by a way no higher than its lowest hop. Values are for the settled form unless they say otherwise. A vacancy lies at that O site of the perfect film which is left over when all O are matched to those by the least movement, so it can move while trapped electrons stay on some of the same metals. An ionised one often settles at another site, and its main level then includes that move. Annealing, which wasn't done, would let an ionised one find lower sites and the glass close up further about it, and so raise its levels. A hop moves an O or H by over 1.5 Å to another site, or changes what an H is bonded to. It keeps any trapped electrons at every minimum and saddle on its way, and in r²SCAN has a barrier back of at least 0.15 eV. Its barrier is r²SCAN's highest saddle over the start, with no zero-point energy or correction for images. Where it has several, those within 0.1 eV of that one were tested too, and some lower ones, as where its prefactor is large. Its rate adds the waiting time over any of them that lengthens the wait by a quarter or more in some method. An untested one may still be the slowest. A rate is along that one way, and counts no time in any minimum but the start. A hop's end may fall further. A single hop may be undone, so these aren't the activation energies of diffusion. Climbing-image nudged elastic bands (NEBs) ran towards the likeliest neighbouring minima. A saddle was sought at each hump, and any that converged was relaxed down both sides, until saddles, or NEBs with no hump, joined the two ends, or a few rounds had run. The lowest hops found are given, with each sort of end in turn. Rates are from harmonic transition-state theory with quantum modes and no thermal expansion, times Skodje and Truhlar's tunnelling factor for a parabolic barrier. A prefactor is one saddle's rate divided by exp(−barrier/kT), so it includes the zero-point energy, which the barrier leaves out. Every method's rate has r²SCAN's prefactor, in which any other mode within 15 cm⁻¹ of zero counts as 15. The modes are the whole cell's, at the lower cutoff. Structures and charges are r²SCAN's. In, Ga and Zn count as bonded to O within 2.65, 2.35 and 2.5 Å, and to H within 2.45, 2.2 and 2.25. A bond to O is broken or made if it passes that by 0.15 Å on both sides. Coordinates are in Å from the O, the vacant site, the H or the middle of two H.", "film's_making": "The film is modelled by 7 cubic, periodic and stoichiometric cells of 161 atoms, with no surface and no hydrogen of their own. A learned potential cooled each from a melt, at 10 K/ps from 1,900 to 700 K, at no pressure. 1 more of this film's cells was dropped for beginning to crystallise. r²SCAN relaxed the cells to zero pressure, though a cube keeps a shear stress of about 1 GPa, and aged them: it put a vacancy (neutral, and +2) or a proton at each O, or a hydride beside each metal atom, relaxed, undid that and relaxed again, and kept any form that was over 0.04 eV lower with no O–O or metal–metal bond. A wider search can still find lower ones. A sputtered or ALD film isn't made so, and its structure may differ.", "known_errors": "At 34 sites r²SCAN's search was repeated with twice the effort and another seed. Of their 50 lowest barriers, 37 stayed within 0.05 eV. The rest moved by a median of 24%, and three several-fold, mostly as the defect began in another form. At the full cutoff and with opposite finite differences, 12 hops' r²SCAN prefactors moved by 0.08 of a decade (root mean square; 20%), but the harmonic approximation itself wasn't tested. Converged again in cells eight times as large, in r²SCAN at the lower cutoff, 61 barriers moved by 0.10 eV (root mean square; 12% of their mean), and most where the defect rearranges the film widely. Nine more had saddles whose filled level lay over r²SCAN's conduction edge or within 0.3 eV of it, and at least four of those ionised. Even with their electrons kept at the defect, the nine fell by 25% on average (17% in HSE06 at those structures), and two by over 75%. At the same structures, 31 r²SCAN barriers differed in VASP by 0.05 eV (root mean square; 6%). Against the RPA at the same structures, 36 barriers of defects with H were on average 12% lower in r²SCAN, and 7 to 8% in HSE06 and DD-PBE0, while HISS's scattered by 12%. For 24 of bare vacancies, the root mean square difference was 5% in HSE06 and DD-PBE0, 10% in r²SCAN and 14% in HISS. ", "lab_check": "We found no measured barrier or rate that is known to be this defect's, so these values are unchecked. Models of films' anneals and transistors' drift that were built on like calculations have missed their tests against measurements.", "cell": {"atoms": "In28 Ga14 Zn28 O91", "side_Å": 12.82, "film's_density_g/cm³": 6.03}, "site": "cell 6, site 78 (InZn3), an O that was chosen at random, apart from its cell's others", "charges": [{"charge": "+2", "start": {"vacant_O_site_in_the_perfect_film,_which_isn't_the_chosen_one": {"its_metals_(and_how_many_O_each_has)": "Zn at 1.99 Å (4 O), In at 2.18 Å (4 O), In at 2.24 Å (5 O), In at 2.31 Å (6 O)", "Bader_charge_e": -1.3, "electron's_potential_energy_over_the_mean_at_O_eV": -0.08}}, "search": "21 relaxations at neighbouring places, 40 NEBs and 41 saddles", "hops": [{"hop": "the vacancy moves", "saddles_on_the_way": 1, "film's_change": {"furthest_move": "O by 2.04 Å", "move_over_0.5_Å": "6 O and 2 In", "bonds_broken": "4 In–O, 1 Ga–O and 3 Zn–O", "bonds_made": "5 In–O, 1 Ga–O and 4 Zn–O"}, "saddle": {"its_unstable_mode_moves_most": "O", "moving_O's_metals": "Zn at 1.99 Å (4 O), In at 2.13 Å (6 O), In at 2.14 Å (5 O)", "atoms_within_3.5_Å_of_the_moving_O_xyz": "O 0.00 0.00 0.00; Zn 1.18 0.78 1.40; In -1.87 -0.83 0.57; In 1.60 -0.61 -1.28; O 2.69 0.03 0.46; O -0.22 2.06 1.85; Zn 0.82 -2.59 1.04; O 0.82 -2.61 -1.03; O -2.01 -1.83 -1.31; O -0.56 -2.08 2.18; Zn -0.59 1.17 -2.86; O 1.12 0.47 -2.93; In -0.10 3.26 0.17; O -3.25 0.78 0.45", "imaginary_wavenumber_cm⁻¹": 60}, "end": {"metals_about_the_emptied_site": "In2Zn"}, "end_over_the_start_eV": {"r²SCAN": -1.08, "HSE06": -1.11, "DD-PBE0": -1.11, "HISS": -1.08, "HSE06, relaxed": -1.09}, "barrier_eV": {"r²SCAN": 0.29, "HSE06": 0.36, "DD-PBE0": 0.37, "HISS": 0.44, "HSE06, relaxed": 0.42}, "barrier's_range_across_methods": {"eV": 0.15, "percent_of_their_mean": 39}, "repeats": [{"method": "Exact exchange with RPA correlation in our DFT code, on r²SCAN's orbitals, with a screening cutoff of 200 eV and at the same k-point and structures. The program warns of so coarse a mesh, but in one InGaZnO₄ cell a 2×2×2 one moved a level and two barriers by under 0.01 eV (about 1% of a barrier).", "barrier_eV": 0.31}], "zero-point_change_eV": -0.02, "rates": {"100 °C": {"prefactor_THz": 4.1, "log10_of_the_rate_per_second": {"r²SCAN": 8.7, "HSE06": 7.7, "DD-PBE0": 7.6, "HISS": 6.7, "HSE06, relaxed": 6.9}, "range_in_decades": 2.0}, "250 °C": {"prefactor_THz": 3.9, "log10_of_the_rate_per_second": {"r²SCAN": 9.8, "HSE06": 9.1, "DD-PBE0": 9.0, "HISS": 8.4, "HSE06, relaxed": 8.5}, "range_in_decades": 1.4}, "400 °C": {"prefactor_THz": 3.8, "log10_of_the_rate_per_second": {"r²SCAN": 10.4, "HSE06": 9.9, "DD-PBE0": 9.8, "HISS": 9.3, "HSE06, relaxed": 9.4}, "range_in_decades": 1.1}}}, {"hop": "the vacancy moves", "saddles_on_the_way": 1, "at_the_highest": "a rearrangement on the way", "film's_change": {"furthest_move": "O by 2.59 Å", "move_over_0.5_Å": "4 O and 1 Zn", "bonds_broken": "2 In–O", "bonds_made": "3 In–O and 2 Zn–O"}, "saddle": {"its_unstable_mode_moves_most": "O", "moving_O's_metals": "Zn at 1.89 Å (4 O), Zn at 1.90 Å (4 O), Zn at 1.99 Å (4 O)", "atoms_within_3.5_Å_of_the_moving_O_xyz": "O 0.00 0.00 0.00; Zn 1.07 1.35 0.79; Zn 1.58 -0.89 -0.58; Zn -1.31 0.68 1.32; O 0.17 0.93 2.69; O -1.14 2.62 0.50; O 2.88 0.64 -0.07; O -2.86 0.90 -1.02; In -1.50 2.37 -1.57; O 2.09 -0.25 -2.48", "imaginary_wavenumber_cm⁻¹": 56}, "end": {"metals_about_the_emptied_site": "In2GaZn"}, "end_over_the_start_eV": {"r²SCAN": 0.09, "HSE06": 0.23, "DD-PBE0": 0.25, "HISS": 0.46}, "barrier_eV": {"r²SCAN": 0.48, "HSE06": 0.58, "DD-PBE0": 0.61, "HISS": 0.84, "HSE06, relaxed": 0.58}, "barrier's_range_across_methods": {"eV": 0.36, "percent_of_their_mean": 59}, "zero-point_change_eV": -0.06, "rates": {"100 °C": {"prefactor_THz": 7.1, "log10_of_the_rate_per_second": {"r²SCAN": 6.4, "HSE06": 5.0, "DD-PBE0": 4.6, "HISS": 1.5, "HSE06, relaxed": 5.0}, "range_in_decades": 4.9}, "250 °C": {"prefactor_THz": 5.3, "log10_of_the_rate_per_second": {"r²SCAN": 8.1, "HSE06": 7.1, "DD-PBE0": 6.8, "HISS": 4.6, "HSE06, relaxed": 7.1}, "range_in_decades": 3.5}, "400 °C": {"prefactor_THz": 4.7, "log10_of_the_rate_per_second": {"r²SCAN": 9.1, "HSE06": 8.3, "DD-PBE0": 8.1, "HISS": 6.4, "HSE06, relaxed": 8.3}, "range_in_decades": 2.7}}, "notes": ["At the end, relaxing in HSE06 led to another structure, with a move of 0.7 Å, so that has no value."]}, {"hop": "the vacancy moves", "saddles_on_the_way": 3, "film's_change": {"furthest_move": "O by 2.79 Å", "move_over_0.5_Å": "11 O, 2 In, 1 Zn and 1 Ga", "bonds_broken": "3 In–O, 2 Ga–O and 2 Zn–O", "bonds_made": "6 In–O, 2 Ga–O and 2 Zn–O"}, "saddle": {"its_unstable_mode_moves_most": "O", "moving_O's_metals": "Ga at 1.91 Å (5 O), Zn at 2.01 Å (4 O), In at 2.03 Å (5 O)", "atoms_within_3.5_Å_of_the_moving_O_xyz": "O 0.00 0.00 0.00; Ga 1.79 0.66 0.08; Zn -1.04 -1.18 -1.25; In -0.67 0.57 1.83; Ga -1.72 1.76 -0.98; O 1.60 0.62 2.09; O 1.78 0.92 -1.85; O -1.46 0.49 -2.27; O -2.46 1.19 0.76; O 0.59 -2.38 -1.72; O 2.88 -0.86 0.12; Zn 1.39 -0.79 -2.60; O -0.28 2.96 -1.64; In 1.27 -3.16 0.10; O -2.93 -1.54 -0.89", "imaginary_wavenumber_cm⁻¹": 89}, "end": {"metals_about_the_emptied_site": "InGa2"}, "end_over_the_start_eV": {"r²SCAN": 0.3, "HSE06": 0.34, "DD-PBE0": 0.35, "HISS": 0.43, "HSE06, relaxed": 0.34}, "barrier_eV": {"r²SCAN": 0.76, "HSE06": 0.88, "DD-PBE0": 0.91, "HISS": 1.16, "HSE06, relaxed": 0.88}, "barrier's_range_across_methods": {"eV": 0.4, "percent_of_their_mean": 44}, "zero-point_change_eV": -0.06, "rates": {"100 °C": {"prefactor_THz": 2.4, "log10_of_the_rate_per_second": {"r²SCAN": 2.2, "HSE06": 0.5, "DD-PBE0": 0.1, "HISS": -3.3, "HSE06, relaxed": 0.5}, "range_in_decades": 5.4}, "250 °C": {"prefactor_THz": 1.7, "log10_of_the_rate_per_second": {"r²SCAN": 4.9, "HSE06": 3.8, "DD-PBE0": 3.5, "HISS": 1.1, "HSE06, relaxed": 3.7}, "range_in_decades": 3.9}, "400 °C": {"prefactor_THz": 1.5, "log10_of_the_rate_per_second": {"r²SCAN": 6.5, "HSE06": 5.6, "DD-PBE0": 5.4, "HISS": 3.5, "HSE06, relaxed": 5.6}, "range_in_decades": 3.0}}}]}, {"charge": "0", "start": {"vacant_O_site_in_the_perfect_film": {"its_metals_(and_how_many_O_each_has)": "Zn at 1.96 Å (4 O), Zn at 2.08 Å (4 O), Zn at 2.11 Å (4 O), In at 2.16 Å (5 O)", "Bader_charge_e": -1.25, "electron's_potential_energy_over_the_mean_at_O_eV": -0.31}, "trapped_electrons": {"of_the_highest_filled_level": "In with 4 O has 23% (and gains 0.73 e), Zn with 3 O has 15% (and gains 0.38 e)", "closest_of_those_metals": "In–Zn at 2.85 Å, against 3.54 in the perfect film"}}, "search": "13 relaxations at neighbouring places, 17 NEBs and 21 saddles", "ionising": "It can give electrons to the conduction band. In r²SCAN the lowest such way found has its top 0.33 eV over the start. That is only an upper bound, and has no rate, since the band lies well over its true edge at this k-point. That way is lower than any hop that was found at this charge, so in r²SCAN it would probably ionise first.", "hops": [{"hop": "the vacancy moves", "saddles_on_the_way": 2, "film's_change": {"furthest_move": "O by 2.79 Å", "move_over_0.5_Å": "6 O and 1 Zn", "bonds_broken": "2 In–O and 2 Zn–O", "bonds_made": "5 In–O, 1 Ga–O and 3 Zn–O"}, "saddle": {"its_unstable_mode_moves_most": "O", "moving_O's_metals": "Zn at 1.86 Å (3 O), Zn at 1.91 Å (4 O), Zn at 1.94 Å (4 O)", "atoms_within_3.5_Å_of_the_moving_O_xyz": "O 0.00 0.00 0.00; Zn -0.15 -1.43 -1.19; Zn -1.45 1.24 -0.06; Zn 1.42 1.10 0.74; O 2.57 -0.58 1.04; In -1.28 -1.05 2.41; O -0.02 -0.63 -2.91; O -0.56 2.91 0.46; O 0.77 1.54 2.48; Zn 1.65 -2.34 1.11; O 0.69 -2.97 -0.56; In 1.62 0.64 -2.56; O -1.57 1.95 -1.87", "imaginary_wavenumber_cm⁻¹": 194}, "end": {"trapped_electrons": {"of_the_highest_filled_level": "In with 4 O has 18% (and gains 0.63 e), Zn with 3 O has 14% (and gains 0.36 e)", "closest_of_those_metals": "In–Zn at 2.76 Å, against 3.43 in the perfect film"}, "metals_about_the_emptied_site": "InZn3"}, "end_over_the_start_eV": {"r²SCAN": -0.34, "HSE06": -0.19, "DD-PBE0": -0.15, "HISS": 0.16, "HSE06, relaxed": -0.19}, "barrier_eV": {"r²SCAN": 1.2, "HSE06": 1.51, "DD-PBE0": 1.6, "HISS": 1.98, "HSE06, relaxed": 1.5}, "barrier's_range_across_methods": {"eV": 0.77, "percent_of_their_mean": 50}, "repeats": [{"method": "Exact exchange with RPA correlation in our DFT code, on r²SCAN's orbitals, with a screening cutoff of 200 eV and at the same k-point and structures. The program warns of so coarse a mesh, but in one InGaZnO₄ cell a 2×2×2 one moved a level and two barriers by under 0.01 eV (about 1% of a barrier).", "barrier_eV": 1.52}], "zero-point_change_eV": -0.08, "rates": {"100 °C": {"prefactor_THz": 260.0, "log10_of_the_rate_per_second": {"HSE06": -6.0, "DD-PBE0": -7.2, "HISS": -12.3, "HSE06, relaxed": -5.8}, "range_in_decades": 6.5}, "250 °C": {"prefactor_THz": 190.0, "log10_of_the_rate_per_second": {"HSE06": -0.3, "DD-PBE0": -1.2, "HISS": -4.8, "HSE06, relaxed": -0.1}, "range_in_decades": 4.6}, "400 °C": {"prefactor_THz": 170.0, "log10_of_the_rate_per_second": {"HSE06": 2.9, "DD-PBE0": 2.2, "HISS": -0.6, "HSE06, relaxed": 3.0}, "range_in_decades": 3.6}}, "notes": ["At the saddle, in r²SCAN, the highest filled level lies over the conduction edge or within 0.3 eV of it, so in a larger cell the band may take its electrons."]}]}], "note_on_the_runs": "A run of rough relaxations has up to four, with the time of all and the steps of the longest.", "run_times": ["rough r²SCAN relaxations of a search, in our DFT code, 11 runs (160 atoms): 47 to 474 s each on 8 vCPUs (AMD EPYC).", "rough r²SCAN bands, with their saddles and descents, in our DFT code, 57 runs (160 atoms): 110 to 1,546 s each on 8 vCPUs (AMD EPYC, Intel Xeon).", "r²SCAN saddle search and single point, in our DFT code, 5 runs (160 atoms): 281 to 577 s each on 8 vCPUs (AMD EPYC, Intel Xeon).", "single points in HSE06, DD-PBE0, HISS, with the search for lower states, in our DFT code, 8 runs (160 atoms): 44 to 114 s each on one H200.", "HSE06 saddle search and single point, in our DFT code, 4 runs (160 atoms): 34 to 42 s each on one H200.", "r²SCAN relaxation and single point, in our DFT code, 4 runs (160 atoms): 199 to 288 s each on 8 vCPUs (AMD EPYC).", "HSE06 relaxation and single point, in our DFT code, 4 runs (160 atoms): 23 to 37 s each on one H200.", "the whole cell's rough r²SCAN force constants, by finite differences, in our DFT code, 6 runs (160 atoms): 158 to 212 s each on one H200.", "single point with r²SCAN, then the RPA, in our DFT code, 4 runs (160 atoms): 86 to 89 s each on one H200."]}